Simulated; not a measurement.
{"material": "Pnma NiGe(001) on Cm AlGa₃N₄(010) [wurtzite (11-20)]", "family": "metals on semiconductors and insulators", "design": {"substrate": "AlGa3N4", "film": "NiGe", "fit": 1}, "method": "One abrupt interface between two stoichiometric slabs in vacuum, at 0 K, with the film strained to the substrate. Indices are on the axes of each space group's standard setting. Each crystal was relaxed beforehand in r²SCAN+rVV10 in VASP. The learned potential PET-MAD ranked its faces and endings, and with D3 chose the arrangement, and but for magnetic metals and some other magnets set the film's thinning and inner displacements and each slab's far face, which DFT holds as they are. r²SCAN+rVV10 in our DFT code (PAW, 480 eV, dipole correction) relaxed up to 6 Å on each side of the interface, and the same atoms of each slab alone, for up to three pairs of endings. The values are those of the pair with the highest work of separation less the cost of its two cuts, which is the potential's less what the bare slabs gain in DFT. Band edges are those of the unstrained bulk crystals in HSE06, plus any spin–orbit shift from r²SCAN in VASP, lined up by the atoms' potentials in each slab's middle, and followed to the interface along any field there.", "check_against_measurements": {"summary": "The barriers were compared with published measurements on 249 pairs, whatever face was measured and with a pair's two barriers related by its measured gap, and were 0.45 eV off for electrons and 0.53 for holes (root mean square), with the largest misses on wide gaps. Their differences between two substrates under one metal beat predicting none, though for electrons only narrowly without the gaps of over 5 eV, but those between two metals on one substrate didn't: they were 0.44 eV off against 0.38, though 70% of those measured at 0.2 eV or more had the right sign. The works were compared with those of 62 pairs, mostly from liquid drops on ceramics or glass and then raised by 28% (the median by which the solid metals' calculated surface energies exceed their liquids' measured surface tensions), and were 0.76 J/m² too high on average, most of all on nitrides, SiC and diamond, and their differences were worse than predicting none (1.04 against 0.54 J/m²). The dipole is unchecked. Where two metals' barriers were calculated to differ by 0.65 eV or more, the measured difference was typically a third of that, so a ranking of metals is the calculation's, and may not hold in real contacts. The 25 electron barriers that were calculated at 0.6 eV or less, with 1.5 eV or more for holes, were 0.5 eV too low on average. About a fifth of the library was added after this comparison: most of its magnets, ordered alloys and semimetals, every crystal of over 24 atoms, and those with Pr, Nd or a noble gas. Eleven electron barriers with those metals, seven of them Cr's, were then 0.77 eV off, or 0.43 without Cr on BN, which was 2.2 eV too low. Three more were stopped unfinished.", "properties": {"electron barrier": {"bar": "missed, with an error in a change of substrate of 0.63 eV, against a bar of 0.40 and 1.31 for predicting no change", "least_change_taken_as_resolved": "0.65 eV"}, "hole barrier": {"bar": "missed, with an error in a change of substrate of 0.80 eV, against a bar of 0.40 and 1.71 for predicting no change", "least_change_taken_as_resolved": "0.8 eV"}}, "failed": {"a barrier's change between two metals on one substrate": "an error of 0.44 eV, against a bar of 0.40 and 0.38 for predicting no change", "work of separation": "an error in a change of 1.04 J/m², against a bar of 0.45 and 0.54 for predicting no change"}}, "known_limit": "Against measurements of liquid metals on crystals with a gap, this method's works of separation did worse than predicting no change. They are those of ideal, clean faces, and can be many times the measured ones, above all on diamond, SiC and nitrides. Our DFT code often warns that a k-mesh, which is shifted off Γ, lacks the crystal's symmetry. For 107 bulk crystals with that warning, the HSE06 gaps were within 0.1 eV of VASP's. Its effect on the slabs is untested.", "warnings": ["AlGa₃N₄ is a small ordered cell, which stands for a crystal whose mixed atoms are usually disordered. Its gap and band edges may differ from a random one's by a few tenths of an eV.", "Nothing tests how far the two crystals would react in time, or whether this interface could be grown. Other faces, endings or oxygen contents can give very different values."], "substrate": {"formula": "AlGa3N4", "space_group": "Cm", "lattice_lengths_A": [11.642, 3.161, 5.475], "face": "(010)", "cells_in_the_ending": 1, "outer_planes_before_relaxing": "AlGa₃N₄, AlGa₃N₄ at 1.6 Å", "on_the_relaxed_bare_face": "each element's outermost atom lies at a depth of 0.0 Å for N, 0.2 Å for Ga and 0.3 Å for Al", "hse06_gap_eV": 3.73, "r2scan_rvv10_gap_without_spin_orbit_coupling_eV": 2.87, "spin_orbit_coupling_included": true, "bare_ionisation_energy_eV": 6.68, "bare_electron_affinity_eV": 2.95}, "film": {"formula": "NiGe", "space_group": "Pnma", "lattice_lengths_A": [5.315, 3.426, 5.777], "face": "(001)", "cells_in_the_ending": 1, "outer_planes_before_relaxing": "Ge, Ni at 0.6 Å, Ni at 1.3 Å, Ge at 1.9 Å", "on_the_relaxed_bare_face": "each element's outermost atom lies at a depth of 0.0 Å for Ge and 0.6 Å for Ni", "note": "The lattice lengths are the unstrained crystal's, and the bare levels the strained film's.", "bare_work_function_eV": 4.54}, "fit": "3 cells of NiGe(001) on 1 of AlGa₃N₄(010), with [100] along [001], in 56.3 Å² and 144 atoms; the film is strained by +3.0% and +0.0% in the plane and −1.8% along its normal", "values": {"electron_barrier_eV": 1.64, "hole_barrier_eV": 2.09, "work_of_separation_J_per_m2": 2.01, "shortest_distance_across_A": 1.95, "interface_dipole_eV": -0.05}, "standard_errors": {}, "definitions": {"electron_barrier_eV": "The substrate's conduction edge less the Fermi level.", "hole_barrier_eV": "The Fermi level less the substrate's valence edge.", "work_of_separation_J_per_m2": "The energy to part the interface into two relaxed slabs, with the film still strained.", "shortest_distance_across_A": "The shortest distance between an atom of the substrate and one of the film.", "interface_dipole_eV": "How far joining raises the film's levels against the substrate's, from where a common vacuum level puts them."}, "search": ["the learned potential PET-MAD, with D3's dispersion, relaxed 32 placings, and has a work of separation of 2.03 J/m² for this one", "AlGa₃N₄ ends, before relaxing and in one cell of its face, in AlGa₃N₄, AlGa₃N₄ at 1.6 Å", "NiGe ends, before relaxing and in one cell of its face, in Ge, Ni at 0.6 Å, Ni at 1.3 Å, Ge at 1.9 Å", "AlGa₃N₄'s indices are on its ordered cell's axes, and its (010) is the (11-20) face of its parent wurtzite"], "other_endings": [], "bonding": "shortest distance across 1.95 Å (Ge–N, the film's atom first); contacts within 1.17 times their covalent radii and 0.7 Å of both atoms' shortest: Ge–N 3.6 per nm² at 1.95–1.96 Å, Ni–N 3.6 per nm² at 2.03–2.24 Å, Ge–Ga 1.8 per nm² at 2.39 Å, Ni–Ga 3.6 per nm² at 2.44–2.52 Å, Ni–Al 1.8 per nm² at 2.45 Å", "structure": {"cell_A": [[5.475, 0.0, 0.0], [0.001, 10.274, 0.0], [0.0, 0.0, 43.2]], "symbols": "Ga Ga Ga Al N N N N Ga Ga Ga Al N N N N Ga Ga Ga Al N N N N Ga Ga Ga Al N N N N Ga Ga Ga Al N N N N Ga Ga Ga Al N N N N Ga Ga Ga Al N N N N Ga Ga Ga Al N N N N Ga Ga Ga Al N N N N Ga Ga Ga Al N N N N Ga Ga Ga Al N N N N Ga Ga Ga Al N N N N Ge Ni Ni Ge Ge Ni Ni Ge Ge Ni Ni Ge Ge Ni Ni Ge Ge Ni Ni Ge Ge Ni Ni Ge Ge Ni Ni Ge Ge Ni Ni Ge Ge Ni Ni Ge Ge Ni Ni Ge Ge Ni Ni Ge Ge Ni Ni Ge", "substrate_atoms": 96, "positions_from_the_learned_potential_A": [[2.54, 5.03, 7.32], [1.08, 2.45, 7.34], [2.56, 10.17, 7.32], [1.09, 7.61, 7.35], [2.76, 3.22, 7.18], [0.88, 0.65, 7.07], [2.71, 8.36, 7.13], [0.9, 5.85, 7.11], [5.45, 0.0, 8.64], [3.67, 7.72, 8.65], [5.46, 5.15, 8.64], [3.66, 2.59, 8.67], [0.04, 8.32, 8.7], [3.65, 5.78, 8.68], [5.44, 3.2, 8.69], [3.65, 0.69, 8.68], [2.73, 5.14, 10.29], [0.92, 2.58, 10.3], [2.74, 0.01, 10.3], [0.92, 7.72, 10.3], [2.78, 3.17, 10.28], [0.9, 0.63, 10.26], [2.71, 8.34, 10.27], [0.91, 5.81, 10.27], [5.48, 10.27, 11.85], [3.65, 7.72, 11.85], [0.01, 5.16, 11.85], [3.65, 2.59, 11.85], [0.04, 8.31, 11.85], [3.65, 5.77, 11.85], [5.44, 3.21, 11.85], [3.66, 0.69, 11.85], [2.74, 5.14, 13.43], [0.91, 2.58, 13.43], [2.75, 0.02, 13.43], [0.92, 7.72, 13.43], [2.78, 3.17, 13.43], [0.91, 0.64, 13.43], [2.7, 8.34, 13.43], [0.92, 5.83, 13.43], [5.48, 10.27, 15.02], [3.65, 7.72, 15.02], [0.01, 5.16, 15.02], [3.65, 2.59, 15.02], [0.04, 8.31, 15.02], [3.65, 5.77, 15.02], [5.44, 3.21, 15.02], [3.66, 0.69, 15.02], [2.74, 5.14, 16.6], [0.91, 2.58, 16.6], [2.75, 0.02, 16.6], [0.92, 7.72, 16.6], [2.78, 3.17, 16.6], [0.91, 0.64, 16.6], [2.7, 8.34, 16.6], [0.92, 5.83, 16.6], [5.48, 10.27, 18.18], [3.65, 7.72, 18.18], [0.01, 5.16, 18.18], [3.65, 2.59, 18.18], [0.04, 8.31, 18.18], [3.65, 5.77, 18.18], [5.44, 3.21, 18.18], [3.66, 0.69, 18.18], [2.74, 5.14, 19.75], [0.93, 2.59, 19.73], [2.75, 0.02, 19.76], [0.92, 7.72, 19.74], [2.79, 3.18, 19.75], [0.92, 0.64, 19.75], [2.7, 8.34, 19.76], [0.92, 5.82, 19.76], [5.47, 0.0, 21.31], [3.65, 7.74, 21.34], [5.47, 5.15, 21.32], [3.68, 2.57, 21.31], [0.03, 8.32, 21.3], [3.65, 5.79, 21.34], [5.46, 3.2, 21.32], [3.65, 0.68, 21.36], [2.72, 5.14, 22.91], [0.98, 2.57, 22.86], [2.73, 0.04, 23.0], [0.91, 7.72, 22.84], [2.82, 3.2, 22.88], [0.9, 0.63, 22.91], [2.69, 8.35, 22.93], [0.92, 5.83, 22.89], [5.38, 10.23, 24.44], [3.54, 7.64, 24.55], [5.44, 5.24, 24.46], [3.81, 2.65, 24.37], [5.43, 8.23, 24.38], [3.6, 5.69, 24.52], [0.1, 3.28, 24.42], [3.68, 0.82, 24.52], [4.79, 5.15, 36.13], [3.27, 6.86, 35.62], [0.43, 6.86, 35.02], [2.06, 5.15, 34.56], [4.21, 6.86, 33.42], [0.38, 5.15, 32.91], [3.08, 5.15, 32.23], [1.43, 6.86, 31.63], [4.8, 5.13, 30.69], [3.13, 6.75, 30.03], [0.37, 6.72, 29.38], [2.08, 5.13, 28.59], [4.08, 6.77, 27.69], [0.38, 5.32, 26.98], [3.05, 4.99, 26.31], [0.99, 7.41, 25.85], [4.79, 8.57, 36.13], [3.27, 0.01, 35.62], [0.43, 0.01, 35.02], [2.06, 8.57, 34.56], [4.21, 0.01, 33.42], [0.38, 8.57, 32.91], [3.08, 8.58, 32.23], [1.42, 0.01, 31.63], [4.8, 8.52, 30.59], [3.17, 0.05, 30.11], [0.37, 0.07, 29.46], [2.04, 8.56, 29.0], [4.08, 0.02, 27.82], [0.17, 8.56, 27.68], [2.86, 8.54, 26.74], [1.3, 10.25, 26.38], [4.79, 1.72, 36.13], [3.27, 3.44, 35.62], [0.43, 3.44, 35.02], [2.06, 1.72, 34.56], [4.21, 3.44, 33.42], [0.38, 1.73, 32.91], [3.08, 1.73, 32.23], [1.42, 3.44, 31.63], [4.8, 1.81, 30.63], [3.13, 3.52, 30.01], [0.38, 3.55, 29.35], [2.1, 1.76, 28.84], [4.18, 3.47, 27.65], [0.29, 1.75, 27.47], [3.02, 1.61, 26.46], [1.27, 3.29, 25.98]], "relaxed_positions_A": [[2.54, 5.03, 7.32], [1.08, 2.45, 7.34], [2.56, 10.17, 7.32], [1.09, 7.61, 7.35], [2.76, 3.22, 7.18], [0.88, 0.65, 7.07], [2.71, 8.36, 7.13], [0.9, 5.85, 7.11], [5.45, 0.0, 8.64], [3.67, 7.72, 8.65], [5.46, 5.15, 8.64], [3.66, 2.59, 8.67], [0.04, 8.32, 8.7], [3.65, 5.78, 8.68], [5.44, 3.2, 8.69], [3.65, 0.69, 8.68], [2.73, 5.14, 10.29], [0.92, 2.58, 10.3], [2.74, 0.01, 10.3], [0.92, 7.72, 10.3], [2.78, 3.17, 10.28], [0.9, 0.63, 10.26], [2.71, 8.34, 10.27], [0.91, 5.81, 10.27], [5.48, 10.27, 11.85], [3.65, 7.72, 11.85], [0.01, 5.16, 11.85], [3.65, 2.59, 11.85], [0.04, 8.31, 11.85], [3.65, 5.77, 11.85], [5.44, 3.21, 11.85], [3.66, 0.69, 11.85], [2.74, 5.14, 13.43], [0.91, 2.58, 13.43], [2.75, 0.02, 13.43], [0.92, 7.72, 13.43], [2.78, 3.17, 13.43], [0.91, 0.64, 13.43], [2.7, 8.34, 13.43], [0.92, 5.83, 13.43], [5.48, 10.27, 15.02], [3.65, 7.72, 15.02], [0.01, 5.16, 15.02], [3.65, 2.59, 15.02], [0.04, 8.31, 15.02], [3.65, 5.77, 15.02], [5.44, 3.21, 15.02], [3.66, 0.69, 15.02], [2.74, 5.14, 16.6], [0.91, 2.58, 16.6], [2.75, 0.02, 16.6], [0.92, 7.72, 16.6], [2.78, 3.17, 16.6], [0.91, 0.64, 16.6], [2.7, 8.34, 16.6], [0.92, 5.83, 16.6], [5.48, 10.27, 18.18], [3.65, 7.72, 18.18], [0.01, 5.16, 18.18], [3.65, 2.59, 18.18], [0.04, 8.31, 18.18], [3.65, 5.77, 18.18], [5.44, 3.21, 18.18], [3.66, 0.69, 18.18], [2.74, 5.14, 19.76], [0.93, 2.58, 19.74], [2.75, 0.02, 19.77], [0.92, 7.72, 19.74], [2.79, 3.18, 19.75], [0.92, 0.64, 19.75], [2.7, 8.34, 19.76], [0.92, 5.82, 19.76], [5.47, 0.0, 21.33], [3.65, 7.73, 21.35], [5.48, 5.15, 21.33], [3.68, 2.57, 21.31], [0.03, 8.32, 21.29], [3.65, 5.78, 21.34], [5.47, 3.2, 21.33], [3.65, 0.67, 21.36], [2.73, 5.14, 22.92], [0.98, 2.56, 22.87], [2.74, 0.03, 23.01], [0.91, 7.72, 22.83], [2.82, 3.19, 22.88], [0.9, 0.63, 22.92], [2.69, 8.35, 22.93], [0.92, 5.83, 22.9], [5.4, 10.22, 24.47], [3.52, 7.64, 24.57], [5.44, 5.25, 24.48], [3.81, 2.65, 24.38], [5.41, 8.23, 24.36], [3.59, 5.69, 24.52], [0.11, 3.28, 24.44], [3.69, 0.82, 24.52], [4.78, 5.16, 36.17], [3.26, 6.87, 35.65], [0.42, 6.87, 35.06], [2.05, 5.16, 34.59], [4.2, 6.88, 33.46], [0.37, 5.16, 32.94], [3.07, 5.16, 32.27], [1.42, 6.87, 31.67], [4.79, 5.14, 30.73], [3.12, 6.78, 30.07], [0.36, 6.76, 29.43], [2.06, 5.15, 28.62], [4.08, 6.77, 27.73], [0.37, 5.37, 26.97], [3.07, 4.99, 26.35], [0.98, 7.46, 25.84], [4.78, 8.58, 36.17], [3.26, 0.02, 35.65], [0.42, 0.02, 35.06], [2.05, 8.59, 34.59], [4.2, 0.03, 33.46], [0.37, 8.59, 32.94], [3.07, 8.59, 32.27], [1.41, 0.02, 31.67], [4.78, 8.53, 30.65], [3.16, 0.06, 30.13], [0.35, 0.05, 29.5], [2.04, 8.57, 29.0], [4.07, 0.01, 27.84], [0.16, 8.56, 27.68], [2.85, 8.53, 26.74], [1.33, 10.29, 26.4], [4.78, 1.73, 36.17], [3.26, 3.45, 35.65], [0.42, 3.45, 35.06], [2.05, 1.74, 34.59], [4.2, 3.45, 33.46], [0.37, 1.74, 32.94], [3.07, 1.74, 32.27], [1.42, 3.45, 31.67], [4.79, 1.8, 30.68], [3.13, 3.51, 30.03], [0.37, 3.53, 29.41], [2.1, 1.76, 28.86], [4.2, 3.48, 27.68], [0.27, 1.75, 27.54], [3.03, 1.65, 26.48], [1.23, 3.29, 26.03]], "largest_force_eV_per_A": 0.055}, "run_times": ["structure search with the learned potential PET-MAD and D3 (144 atoms): 353 s on 16 vCPUs (AMD EPYC).", "r²SCAN+rVV10 potentials and edges of a bulk crystal in our DFT code (8 atoms): 8 s on 16 vCPUs (Intel Xeon).", "HSE06 band edges of a bulk crystal in our DFT code (8 atoms): 14 s on 16 vCPUs (Intel Xeon).", "r²SCAN+rVV10 relaxation of a slab in our DFT code, 3 runs (48 to 144 atoms): 55 to 340 s each on 16 vCPUs (AMD EPYC).", "r²SCAN+rVV10 single point of a slab in our DFT code, 3 runs (48 to 144 atoms): 54 to 333 s each on 16 vCPUs (AMD EPYC)."]}